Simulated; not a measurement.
{"material": "P6₃mc ZnO(10-10) on Fm-3m NaF(100)", "family": "junctions of semiconductors and insulators", "design": {"substrate": "NaF", "film": "ZnO", "fit": 1}, "method": "One abrupt interface between two stoichiometric slabs in vacuum, at 0 K, with the film strained to the substrate. Indices are on the axes of each space group's standard setting. Each crystal was relaxed beforehand in r²SCAN+rVV10 in VASP. The learned potential PET-MAD ranked its faces and endings, and with D3 chose the arrangement, and but for magnetic metals and some other magnets set the film's thinning and inner displacements and each slab's far face, which DFT holds as they are. r²SCAN+rVV10 in our DFT code (PAW, 480 eV, dipole correction) relaxed up to 6 Å on each side of the interface, and the same atoms of each slab alone, for up to three pairs of endings. The values are those of the pair with the highest work of separation less the cost of its two cuts, which is the potential's less what the bare slabs gain in DFT. Band edges are those of the unstrained bulk crystals in HSE06, plus any spin–orbit shift from r²SCAN in VASP, lined up by the atoms' potentials in each slab's middle, and followed to the interface along any field there.", "check_against_measurements": {"summary": "The valence offsets were compared with published measurements on 103 pairs, whatever face was measured, and the conduction offsets on 40, many of them derived from measured gaps. They were 0.91 and 0.93 eV off (root mean square). Half of the valence offsets were within 0.38 eV, but 19 missed by over 1 eV, and the worst by 3.9 eV. Sorted afterwards, those with a face that is said to be made neutral by a partly filled plane, or with a warning of a field, did no better than predicting no change, and those with a gap of over 6 eV were about 1.2 eV off. The work and the dipole are unchecked. About a fifth of the library was added after this comparison: most of its magnets, ordered alloys and semimetals, every crystal of over 24 atoms, and those with Pr, Nd or a noble gas.", "properties": {"valence offset": {"bar": "missed, with a mean error in a change of 0.92 eV, against a bar of 0.35 and 1.76 for predicting no change", "least_change_taken_as_resolved": "0.95 eV"}, "conduction offset": {"bar": "missed, with a mean error in a change of 0.70 eV, against a bar of 0.35 and 1.42 for predicting no change", "least_change_taken_as_resolved": "0.95 eV"}}}, "known_limit": "Our DFT code often warns that a k-mesh, which is shifted off Γ, lacks the crystal's symmetry. For 107 bulk crystals with that warning, the HSE06 gaps were within 0.1 eV of VASP's. Its effect on the slabs is untested.", "warnings": ["Nothing tests how far the two crystals would react in time, or whether this interface could be grown. Other faces, endings or oxygen contents can give very different values."], "substrate": {"formula": "NaF", "space_group": "Fm-3m", "lattice_lengths_A": [4.546, 4.546, 4.546], "face": "(100)", "cells_in_the_ending": 1, "outer_planes_before_relaxing": "NaF, NaF at 2.3 Å", "on_the_relaxed_bare_face": "each element's outermost atom lies at a depth of 0.0 Å for F and 0.0 Å for Na", "hse06_gap_eV": 8.84, "r2scan_rvv10_gap_without_spin_orbit_coupling_eV": 7.39, "spin_orbit_coupling_included": false, "bare_ionisation_energy_eV": 8.34, "bare_electron_affinity_eV": -0.49}, "film": {"formula": "ZnO", "space_group": "P6_3mc", "lattice_lengths_A": [3.232, 3.232, 5.202], "face": "(10-10)", "cells_in_the_ending": 1, "outer_planes_before_relaxing": "ZnO, ZnO at 0.9 Å, ZnO at 2.8 Å", "on_the_relaxed_bare_face": "each element's outermost atom lies at a depth of 0.0 Å for O and 0.3 Å for Zn", "note": "The lattice lengths are the unstrained crystal's, and the bare levels the strained film's.", "hse06_gap_eV": 2.52, "r2scan_rvv10_gap_without_spin_orbit_coupling_eV": 1.19, "spin_orbit_coupling_included": true, "bare_ionisation_energy_eV": 7.08, "bare_electron_affinity_eV": 4.55}, "fit": "3 cells of ZnO(10-10) on 5 of NaF(100), with [1-210] along [011], in 51.7 Å² and 176 atoms; the film is strained by +3.0% and −0.5% in the plane and −1.1% along its normal", "values": {"valence_offset_eV": 3.01, "conduction_offset_eV": -3.31, "work_of_separation_J_per_m2": 0.6, "shortest_distance_across_A": 2.12, "interface_dipole_eV": 1.74, "alignment": "straddling (type I), with the lower conduction edge in ZnO and the higher valence edge in ZnO"}, "standard_errors": {}, "definitions": {"valence_offset_eV": "The film's valence edge less the substrate's.", "conduction_offset_eV": "The film's conduction edge less the substrate's.", "work_of_separation_J_per_m2": "The energy to part the interface into two relaxed slabs, with the film still strained.", "shortest_distance_across_A": "The shortest distance between an atom of the substrate and one of the film.", "interface_dipole_eV": "How far joining raises the film's levels against the substrate's, from where a common vacuum level puts them."}, "search": ["the learned potential PET-MAD, with D3's dispersion, relaxed 32 placings, and has a work of separation of 0.74 J/m² for this one", "NaF ends, before relaxing and in one cell of its face, in NaF, NaF at 2.3 Å", "ZnO ends, before relaxing and in one cell of its face, in ZnO, ZnO at 0.9 Å, ZnO at 2.8 Å"], "other_endings": [], "bonding": "shortest distance across 2.12 Å (Zn–F, the film's atom first); contacts within 1.17 times their covalent radii and 0.7 Å of both atoms' shortest: O–Na 7.7 per nm² at 2.52–2.70 Å, Zn–Na 5.8 per nm² at 2.86–3.28 Å", "structure": {"cell_A": [[3.214, 0.0, 0.0], [0.0, 16.072, 0.0], [0.0, 0.0, 51.84]], "symbols": "Na F Na F Na F Na F Na F Na F Na F Na F Na F Na F Na F Na F Na F Na F Na F Na F Na F Na F Na F Na F Na F Na F Na F Na F Na F Na F Na F Na F Na F Na F Na F Na F Na F Na F Na F Na F Na F Na F Na F Na F Zn O Zn O Zn O Zn O Zn O Zn O Zn O Zn O Zn O Zn O Zn O Zn O Zn O Zn O Zn O Zn O Zn O Zn O Zn O Zn O Zn O Zn O Zn O Zn O Zn O Zn O Zn O Zn O Zn O Zn O Zn O Zn O Zn O Zn O Zn O Zn O Zn O Zn O Zn O Zn O Zn O Zn O Zn O Zn O Zn O Zn O Zn O Zn O", "substrate_atoms": 80, "positions_from_the_learned_potential_A": [[1.61, 1.6, 6.71], [0.0, 16.07, 6.68], [0.01, 3.22, 8.99], [1.61, 1.61, 8.99], [1.61, 1.61, 11.28], [0.0, 3.21, 11.28], [0.0, 0.0, 13.55], [1.61, 1.61, 13.55], [1.61, 1.61, 15.83], [3.21, 0.0, 15.83], [3.21, 16.04, 18.1], [1.61, 1.59, 18.07], [1.61, 1.63, 20.25], [0.0, 16.02, 20.39], [3.21, 0.26, 22.65], [1.6, 1.7, 22.35], [1.61, 4.82, 6.71], [0.0, 3.21, 6.68], [0.01, 6.43, 8.99], [1.61, 4.83, 8.99], [1.61, 4.82, 11.28], [0.0, 6.43, 11.28], [0.0, 3.21, 13.55], [1.61, 4.82, 13.55], [1.61, 4.82, 15.83], [3.21, 3.21, 15.83], [0.0, 3.23, 18.09], [1.61, 4.83, 18.11], [1.61, 4.82, 20.41], [0.0, 3.26, 20.36], [3.21, 3.14, 22.71], [1.61, 4.73, 23.02], [1.61, 8.03, 6.71], [0.0, 6.43, 6.68], [0.01, 9.65, 8.99], [1.61, 8.04, 8.99], [1.61, 8.04, 11.28], [0.0, 9.64, 11.28], [0.0, 6.43, 13.55], [1.61, 8.04, 13.55], [1.61, 8.04, 15.83], [3.21, 6.43, 15.83], [0.0, 6.41, 18.1], [1.61, 8.04, 18.09], [1.61, 7.98, 20.31], [0.0, 6.38, 20.44], [3.21, 6.5, 22.89], [1.61, 7.98, 22.48], [1.61, 11.25, 6.71], [0.0, 9.64, 6.68], [0.01, 12.86, 8.99], [1.61, 11.25, 8.99], [1.61, 11.25, 11.28], [0.0, 12.86, 11.28], [0.0, 9.64, 13.55], [1.61, 11.25, 13.55], [1.61, 11.25, 15.83], [3.21, 9.64, 15.83], [0.0, 9.65, 18.1], [1.61, 11.28, 18.18], [1.61, 11.24, 20.51], [0.0, 9.66, 20.35], [0.0, 9.41, 22.56], [1.61, 10.89, 22.92], [1.61, 14.46, 6.71], [0.0, 12.86, 6.68], [0.01, 0.0, 8.99], [1.61, 14.47, 8.99], [1.61, 14.46, 11.28], [0.0, 16.07, 11.28], [0.0, 12.86, 13.55], [1.61, 14.46, 13.55], [1.61, 14.46, 15.83], [3.21, 12.86, 15.83], [3.21, 12.85, 18.15], [1.61, 14.42, 18.19], [1.61, 14.46, 20.52], [0.0, 12.86, 20.78], [0.03, 12.83, 23.16], [1.61, 14.77, 23.15], [1.64, 13.07, 44.85], [1.64, 9.52, 45.16], [0.04, 10.2, 44.4], [0.04, 12.18, 44.29], [0.04, 12.89, 42.38], [0.04, 9.5, 42.46], [1.65, 10.17, 41.56], [1.65, 12.17, 41.53], [1.64, 12.87, 39.69], [1.64, 9.5, 39.69], [0.04, 10.19, 38.77], [0.04, 12.18, 38.77], [0.04, 12.87, 36.92], [0.04, 9.5, 36.93], [1.64, 10.19, 36.01], [1.64, 12.18, 36.0], [1.64, 12.87, 34.15], [1.64, 9.5, 34.16], [0.04, 10.19, 33.24], [0.04, 12.18, 33.23], [0.04, 12.87, 31.38], [0.04, 9.5, 31.39], [1.64, 10.19, 30.47], [1.64, 12.18, 30.46], [1.64, 12.88, 28.64], [1.64, 9.5, 28.59], [0.04, 10.17, 27.68], [0.04, 12.15, 27.79], [0.04, 12.96, 26.01], [0.03, 9.61, 25.7], [1.63, 10.52, 25.04], [1.65, 12.42, 25.08], [1.64, 7.71, 44.85], [1.64, 4.16, 45.16], [0.04, 4.84, 44.4], [0.04, 6.82, 44.29], [0.04, 7.53, 42.38], [0.04, 4.14, 42.46], [1.65, 4.82, 41.56], [1.65, 6.81, 41.53], [1.64, 7.51, 39.69], [1.64, 4.14, 39.69], [0.04, 4.83, 38.77], [0.04, 6.82, 38.77], [0.04, 7.51, 36.92], [0.04, 4.14, 36.93], [1.64, 4.83, 36.01], [1.64, 6.82, 36.0], [1.64, 7.51, 34.15], [1.64, 4.14, 34.16], [0.04, 4.83, 33.24], [0.04, 6.82, 33.23], [0.04, 7.51, 31.38], [0.04, 4.14, 31.39], [1.64, 4.83, 30.47], [1.64, 6.82, 30.46], [1.65, 7.5, 28.61], [1.64, 4.19, 28.6], [0.04, 4.87, 27.68], [0.04, 6.86, 27.69], [0.04, 7.58, 25.8], [0.03, 4.11, 25.81], [1.63, 4.94, 25.11], [1.65, 6.84, 25.04], [1.64, 2.35, 44.85], [1.64, 14.88, 45.16], [0.04, 15.56, 44.4], [0.04, 1.47, 44.29], [0.04, 2.17, 42.38], [0.04, 14.86, 42.46], [1.65, 15.53, 41.56], [1.65, 1.45, 41.53], [1.64, 2.15, 39.69], [1.64, 14.86, 39.69], [0.04, 15.54, 38.77], [0.04, 1.47, 38.77], [0.04, 2.15, 36.92], [0.04, 14.86, 36.93], [1.64, 15.54, 36.01], [1.64, 1.47, 36.0], [1.64, 2.15, 34.15], [1.64, 14.86, 34.16], [0.04, 15.54, 33.24], [0.04, 1.47, 33.23], [0.04, 2.15, 31.38], [0.04, 14.86, 31.39], [1.64, 15.54, 30.47], [1.64, 1.47, 30.46], [1.65, 2.2, 28.62], [1.64, 14.86, 28.63], [0.03, 15.62, 27.77], [0.04, 1.51, 27.76], [0.04, 2.1, 25.83], [0.03, 14.91, 25.93], [1.63, 15.58, 25.1], [1.65, 1.4, 25.06]], "relaxed_positions_A": [[1.61, 1.6, 6.71], [0.0, 16.07, 6.68], [0.01, 3.22, 8.99], [1.61, 1.61, 8.99], [1.61, 1.61, 11.28], [0.0, 3.21, 11.28], [0.0, 0.0, 13.55], [1.61, 1.61, 13.55], [1.61, 1.61, 15.83], [3.21, 0.0, 15.83], [3.21, 16.04, 18.12], [1.61, 1.59, 18.06], [1.61, 1.63, 20.25], [0.0, 16.03, 20.39], [3.21, 0.27, 22.67], [1.6, 1.71, 22.34], [1.61, 4.82, 6.71], [0.0, 3.21, 6.68], [0.01, 6.43, 8.99], [1.61, 4.83, 8.99], [1.61, 4.82, 11.28], [0.0, 6.43, 11.28], [0.0, 3.21, 13.55], [1.61, 4.82, 13.55], [1.61, 4.82, 15.83], [3.21, 3.21, 15.83], [0.0, 3.24, 18.09], [1.61, 4.82, 18.1], [1.61, 4.82, 20.44], [0.0, 3.26, 20.35], [3.21, 3.14, 22.73], [1.61, 4.73, 23.01], [1.61, 8.03, 6.71], [0.0, 6.43, 6.68], [0.01, 9.65, 8.99], [1.61, 8.04, 8.99], [1.61, 8.04, 11.28], [0.0, 9.64, 11.28], [0.0, 6.43, 13.55], [1.61, 8.04, 13.55], [1.61, 8.04, 15.83], [3.21, 6.43, 15.83], [0.0, 6.41, 18.11], [1.61, 8.04, 18.08], [1.61, 7.98, 20.31], [0.0, 6.38, 20.41], [3.21, 6.51, 22.91], [1.61, 7.98, 22.46], [1.61, 11.25, 6.71], [0.0, 9.64, 6.68], [0.01, 12.86, 8.99], [1.61, 11.25, 8.99], [1.61, 11.25, 11.28], [0.0, 12.86, 11.28], [0.0, 9.64, 13.55], [1.61, 11.25, 13.55], [1.61, 11.25, 15.83], [3.21, 9.64, 15.83], [0.0, 9.66, 18.11], [1.61, 11.28, 18.17], [1.61, 11.23, 20.53], [0.0, 9.66, 20.35], [0.0, 9.41, 22.58], [1.61, 10.9, 22.9], [1.61, 14.46, 6.71], [0.0, 12.86, 6.68], [0.01, 0.0, 8.99], [1.61, 14.47, 8.99], [1.61, 14.46, 11.28], [0.0, 16.07, 11.28], [0.0, 12.86, 13.55], [1.61, 14.46, 13.55], [1.61, 14.46, 15.83], [3.21, 12.86, 15.83], [3.21, 12.85, 18.18], [1.61, 14.43, 18.18], [1.61, 14.47, 20.55], [0.0, 12.86, 20.73], [0.03, 12.83, 23.17], [1.61, 14.76, 23.13], [1.64, 13.07, 44.86], [1.64, 9.52, 45.17], [0.04, 10.2, 44.41], [0.04, 12.18, 44.29], [0.04, 12.89, 42.39], [0.04, 9.5, 42.46], [1.64, 10.18, 41.57], [1.65, 12.17, 41.54], [1.64, 12.87, 39.69], [1.64, 9.5, 39.7], [0.04, 10.19, 38.78], [0.04, 12.18, 38.78], [0.04, 12.87, 36.92], [0.04, 9.5, 36.93], [1.64, 10.19, 36.01], [1.64, 12.18, 36.01], [1.64, 12.87, 34.16], [1.64, 9.5, 34.16], [0.04, 10.19, 33.25], [0.04, 12.18, 33.24], [0.04, 12.87, 31.39], [0.04, 9.5, 31.4], [1.64, 10.19, 30.48], [1.64, 12.18, 30.47], [1.64, 12.88, 28.65], [1.64, 9.49, 28.6], [0.03, 10.17, 27.69], [0.04, 12.14, 27.8], [0.04, 12.96, 26.02], [0.03, 9.61, 25.7], [1.63, 10.53, 25.05], [1.65, 12.42, 25.07], [1.64, 7.71, 44.86], [1.64, 4.16, 45.17], [0.04, 4.84, 44.41], [0.04, 6.82, 44.29], [0.04, 7.53, 42.39], [0.04, 4.14, 42.46], [1.64, 4.82, 41.57], [1.65, 6.81, 41.54], [1.64, 7.51, 39.69], [1.64, 4.15, 39.7], [0.04, 4.83, 38.78], [0.04, 6.82, 38.78], [0.04, 7.51, 36.92], [0.04, 4.15, 36.93], [1.64, 4.83, 36.01], [1.64, 6.82, 36.01], [1.64, 7.51, 34.16], [1.64, 4.15, 34.16], [0.04, 4.83, 33.25], [0.04, 6.82, 33.24], [0.04, 7.51, 31.39], [0.04, 4.15, 31.4], [1.64, 4.83, 30.48], [1.64, 6.82, 30.47], [1.65, 7.5, 28.61], [1.64, 4.19, 28.61], [0.04, 4.87, 27.69], [0.04, 6.85, 27.7], [0.04, 7.58, 25.81], [0.03, 4.1, 25.81], [1.64, 4.94, 25.12], [1.65, 6.84, 25.03], [1.64, 2.35, 44.86], [1.64, 14.88, 45.17], [0.04, 15.56, 44.41], [0.04, 1.47, 44.29], [0.04, 2.17, 42.39], [0.04, 14.86, 42.46], [1.64, 15.53, 41.57], [1.65, 1.45, 41.54], [1.64, 2.15, 39.69], [1.64, 14.86, 39.7], [0.04, 15.55, 38.78], [0.04, 1.47, 38.78], [0.04, 2.15, 36.92], [0.04, 14.86, 36.93], [1.64, 15.55, 36.01], [1.64, 1.47, 36.01], [1.64, 2.15, 34.16], [1.64, 14.86, 34.16], [0.04, 15.55, 33.25], [0.04, 1.47, 33.24], [0.04, 2.15, 31.39], [0.04, 14.86, 31.4], [1.64, 15.55, 30.48], [1.64, 1.47, 30.47], [1.65, 2.2, 28.63], [1.64, 14.86, 28.63], [0.03, 15.63, 27.78], [0.04, 1.51, 27.77], [0.05, 2.09, 25.84], [0.03, 14.9, 25.94], [1.64, 15.57, 25.11], [1.65, 1.4, 25.04]], "largest_force_eV_per_A": 0.043}, "run_times": ["structure search with the learned potential PET-MAD and D3 (176 atoms): 294 s on 16 vCPUs (AMD EPYC).", "r²SCAN+rVV10 potentials and edges of a bulk crystal in our DFT code, 2 runs (2 to 4 atoms): 4 s each on 16 vCPUs (AMD EPYC).", "HSE06 band edges of a bulk crystal in our DFT code, 2 runs (2 to 4 atoms): 6 to 13 s each on 16 vCPUs (AMD EPYC, Intel Xeon).", "r²SCAN+rVV10 relaxation of a slab in our DFT code, 3 runs (80 to 176 atoms): 92 to 698 s each on 16 vCPUs (Intel Xeon).", "r²SCAN+rVV10 single point of a slab in our DFT code, 3 runs (80 to 176 atoms): 64 to 343 s each on 16 vCPUs (Intel Xeon)."]}